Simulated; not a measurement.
{"series": "Reactions of RhHCl2 in the gas: exchange at Rh–Cl", "what_changes": "the other molecule", "about": "These values are gathered from the members' own records, and the series may have further members that aren't given here. A pair of members is compared in the methods that have both. The methods disagree on it if two put it in opposite orders, each by more than any stated margin, and it's otherwise too close to tell if one is within that margin. Signs are counted likewise. A percentage is null where the mean size is within the margin. Agreement between methods doesn't show that they're right.", "quantities": [{"quantity": "the reaction's enthalpy at 298 K, in kJ/mol", "methods_and_checks": ["Single points in def2-TZVPD in PySCF, on ωB97X-D3(BJ) structures (or in a few cases ωB97X-V's) that the learned potential OrbMol-v2 proposed, with harmonic thermal terms. Each is one reaction of free molecules in the gas, which was listed by rule, and the pair may react faster in another way. Against measurements on small molecules, ωB97M-V missed three of our five marks. Its reaction enthalpies are off by 7 kJ/mol on average (8%) in 27 cases with no transition metal, which passed, and by 20 (24%) in 14 with one, which missed. Its 16 rates of abstraction are off threefold on average, which passed. Its 12 other rates are off twentyfold, and their changes between like cases by 106%, which missed. The worst are its only two of transition metals: Ti(NMe2)4 with NH3 is ten million times too slow, for no known reason, and Fe(CO)4 with H2, which changes spin, 20,000 times too fast. Its 20 activation energies are off by 7 kJ/mol (42%), which missed. In that order CCSD(T), which lacks that Ti case, is off by 6%, 16%, elevenfold, eightfold and 21%. Four more cases have no calculated rate. Nearly all the rates are of silanes and germanes, and none is of Mo, W, Ru, Rh or Ir, nor of an exchange between centres, a silylation, an addition to an oxo or a transfer of O."], "members": [{"member": "RhHCl2 + AlH3 → RhH2Cl + AlH2Cl (RhHCl2 as a triplet)", "note": "Its own record has doubts.", "ωB97M-V": -140.6, "PW6B95-D3(BJ)": -130.4, "PBE0-D3(BJ)": -126.8, "r²SCAN-D4": -115.6}, {"member": "RhHCl2 + BH3 → RhH2Cl + BH2Cl (RhHCl2 as a triplet)", "note": "Its own record has doubts.", "ωB97M-V": -76.4, "PW6B95-D3(BJ)": -68.7, "PBE0-D3(BJ)": -66.6, "r²SCAN-D4": -51.6}, {"member": "RhHCl2 + H2 → RhH2Cl + HCl (RhHCl2 as a triplet)", "note": "Its own record has doubts.", "ωB97M-V": 10.2, "PW6B95-D3(BJ)": 23.0, "PBE0-D3(BJ)": 22.7, "r²SCAN-D4": 43.4}, {"member": "RhHCl2 + SiH4 → RhH2Cl + SiH3Cl (RhHCl2 as a triplet)", "note": "Its own record has doubts.", "ωB97M-V": -64.3, "PW6B95-D3(BJ)": -53.1, "PBE0-D3(BJ)": -50.5, "r²SCAN-D4": -35.5}], "agreement": {"margin": 4.0, "all methods": {"on_each_member's_sign": {"agree": 4, "disagree": 0}, "on_each_pair's_order": {"agree": 6, "disagree": 0}}, "PW6B95-D3(BJ) against ωB97M-V": {"on_each_member's_sign": {"agree": 4, "disagree": 0}, "on_each_pair's_order": {"agree": 6, "disagree": 0}, "mean_difference": 10.5, "mean_absolute_difference_as_percent_of_the_mean_size": 14.4, "mean_absolute_difference_in_changes_between_members_as_percent_of_their_mean_size": 3.5}, "PBE0-D3(BJ) against ωB97M-V": {"on_each_member's_sign": {"agree": 4, "disagree": 0}, "on_each_pair's_order": {"agree": 6, "disagree": 0}, "mean_difference": 12.5, "mean_absolute_difference_as_percent_of_the_mean_size": 17.1, "mean_absolute_difference_in_changes_between_members_as_percent_of_their_mean_size": 2.9}, "r²SCAN-D4 against ωB97M-V": {"on_each_member's_sign": {"agree": 4, "disagree": 0}, "on_each_pair's_order": {"agree": 6, "disagree": 0}, "mean_difference": 28.0, "mean_absolute_difference_as_percent_of_the_mean_size": 38.4, "mean_absolute_difference_in_changes_between_members_as_percent_of_their_mean_size": 6.2}}}]}